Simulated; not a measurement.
{"series": "Adsorption of the compounds MCl5 on bare GaN(10-10)", "what_changes": "the central atom M", "about": "These values are gathered from the members' own records, and the series may have further members that aren't given here. A pair of members is compared in the methods that have both. The methods disagree on it if two put it in opposite orders, each by more than any stated margin, and it's otherwise too close to tell if one is within that margin. Signs are counted likewise. A percentage is null where the mean size is within the margin. Agreement between methods doesn't show that they're right.", "quantities": [{"quantity": "adsorption energy, in eV", "methods_and_checks": ["Plane-wave PAW DFT, with one adsorbate in a periodic slab's cell. A learned potential proposed the poses, r²SCAN+rVV10 relaxed the best, and the other functionals took its lowest structure, which they relaxed again on metals and left as it was elsewhere, so another form may be lower in them. Each value is for the lowest structure found in which the adsorbate stays whole, counted from the clean slab and the free adsorbate, and is negative for binding. A member that reacted in every start, or in effect in its lowest structure, is missing. Reactions weren't searched for and no barrier was calculated, so a member with no remark on a lower product may be only metastable too. Members can also differ in their cell, as each one's coverage shows, and unlike surfaces in their slab's thickness and in how fully they're ended."], "members": [{"member": "MoCl5", "note": "1.0 per nm²; Mo bonded to the surface's N at 2.24 Å, with 1 Mo–Cl bond much stretched; the search also met a lower product of a reaction, at -5.01 eV in r²SCAN+rVV10; its class is unchecked against measurements; its own record has a doubt", "r²SCAN+rVV10": -4.64, "rev-vdW-DF2": -3.68, "RPBE-D3": -3.84, "HSE06-D3": -5.09, "ωB97M-V": -5.1}, {"member": "TaCl5", "note": "1.0 per nm²; Ta bonded to the surface's N at 2.05 Å, with 1 Ta–Cl bond much stretched; its class is unchecked against measurements; its own record has a doubt", "r²SCAN+rVV10": -4.32, "rev-vdW-DF2": -3.8, "RPBE-D3": -3.73, "HSE06-D3": -4.79, "ωB97M-V": -4.56}, {"member": "WCl5", "note": "1.0 per nm²; W bonded to the surface's N at 2.07 Å; the search also met a lower product of a reaction, at -4.64 eV in r²SCAN+rVV10; its class is unchecked against measurements", "r²SCAN+rVV10": -4.4, "rev-vdW-DF2": -3.89, "RPBE-D3": -3.78, "HSE06-D3": -4.8, "ωB97M-V": -4.61}], "agreement": {"margin": 0.05, "all methods": {"on_each_member's_sign": {"agree": 3, "disagree": 0}, "on_each_pair's_order": {"agree": 0, "disagree": 2, "too_close_to_tell": 1}}, "rev-vdW-DF2 against r²SCAN+rVV10": {"on_each_member's_sign": {"agree": 3, "disagree": 0}, "on_each_pair's_order": {"agree": 1, "disagree": 2}, "mean_difference": 0.663, "mean_absolute_difference_as_percent_of_the_mean_size": 14.9, "mean_absolute_difference_in_changes_between_members_as_percent_of_their_mean_size": 140.6}, "RPBE-D3 against r²SCAN+rVV10": {"on_each_member's_sign": {"agree": 3, "disagree": 0}, "on_each_pair's_order": {"agree": 2, "disagree": 0, "too_close_to_tell": 1}, "mean_difference": 0.67, "mean_absolute_difference_as_percent_of_the_mean_size": 15.0, "mean_absolute_difference_in_changes_between_members_as_percent_of_their_mean_size": 65.6}, "HSE06-D3 against r²SCAN+rVV10": {"on_each_member's_sign": {"agree": 3, "disagree": 0}, "on_each_pair's_order": {"agree": 2, "disagree": 0, "too_close_to_tell": 1}, "mean_difference": -0.44, "mean_absolute_difference_as_percent_of_the_mean_size": 9.9, "mean_absolute_difference_in_changes_between_members_as_percent_of_their_mean_size": 21.9}, "ωB97M-V against r²SCAN+rVV10": {"on_each_member's_sign": {"agree": 3, "disagree": 0}, "on_each_pair's_order": {"agree": 2, "disagree": 0, "too_close_to_tell": 1}, "mean_difference": -0.303, "mean_absolute_difference_as_percent_of_the_mean_size": 6.8, "mean_absolute_difference_in_changes_between_members_as_percent_of_their_mean_size": 78.1}}}]}